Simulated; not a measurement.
{"material": "I4/mmm La₂O₂Te(103) on Fm-3m Rb₂O(111)", "family": "junctions of semiconductors and insulators", "design": {"substrate": "Rb2O", "film": "La2O2Te", "fit": 1}, "method": "One abrupt interface between two stoichiometric slabs in vacuum, at 0 K, with the film strained to the substrate. Indices are on the axes of each space group's standard setting. Each crystal was relaxed beforehand in r²SCAN+rVV10 in VASP. The learned potential PET-MAD ranked its faces and endings, and with D3 chose the arrangement, and but for magnetic metals and some other magnets set the film's thinning and inner displacements and each slab's far face, which DFT holds as they are. r²SCAN+rVV10 in our DFT code (PAW, 480 eV, dipole correction) relaxed up to 6 Å on each side of the interface, and the same atoms of each slab alone, for up to three pairs of endings. The values are those of the pair with the highest work of separation less the cost of its two cuts, which is the potential's less what the bare slabs gain in DFT. Band edges are those of the unstrained bulk crystals in HSE06, plus any spin–orbit shift from r²SCAN in VASP, lined up by the atoms' potentials in each slab's middle, and followed to the interface along any field there.", "check_against_measurements": {"summary": "The valence offsets were compared with published measurements on 103 pairs, whatever face was measured, and the conduction offsets on 40, many of them derived from measured gaps. They were 0.91 and 0.93 eV off (root mean square). Half of the valence offsets were within 0.38 eV, but 19 missed by over 1 eV, and the worst by 3.9 eV. Sorted afterwards, those with a face that is said to be made neutral by a partly filled plane, or with a warning of a field, did no better than predicting no change, and those with a gap of over 6 eV were about 1.2 eV off. The work and the dipole are unchecked. About a fifth of the library was added after this comparison: most of its magnets, ordered alloys and semimetals, every crystal of over 24 atoms, and those with Pr, Nd or a noble gas.", "properties": {"valence offset": {"bar": "missed, with a mean error in a change of 0.92 eV, against a bar of 0.35 and 1.76 for predicting no change", "least_change_taken_as_resolved": "0.95 eV"}, "conduction offset": {"bar": "missed, with a mean error in a change of 0.70 eV, against a bar of 0.35 and 1.42 for predicting no change", "least_change_taken_as_resolved": "0.95 eV"}}}, "known_limit": "Our DFT code often warns that a k-mesh, which is shifted off Γ, lacks the crystal's symmetry. For 107 bulk crystals with that warning, the HSE06 gaps were within 0.1 eV of VASP's. Its effect on the slabs is untested.", "warnings": ["Nothing tests how far the two crystals would react in time, or whether this interface could be grown. Other faces, endings or oxygen contents can give very different values."], "caution": "Some of these results are doubtful; see the notes after them.", "substrate": {"formula": "Rb2O", "space_group": "Fm-3m", "lattice_lengths_A": [6.706, 6.706, 6.706], "face": "(111)", "cells_in_the_ending": 1, "outer_planes_before_relaxing": "Rb, O at 1.0 Å, Rb at 1.9 Å", "on_the_relaxed_bare_face": "each element's outermost atom lies at a depth of 0.0 Å for Rb and 1.1 Å for O", "hse06_gap_eV": 2.75, "r2scan_rvv10_gap_without_spin_orbit_coupling_eV": 1.77, "spin_orbit_coupling_included": true, "bare_ionisation_energy_eV": 2.36, "bare_electron_affinity_eV": -0.38}, "film": {"formula": "La2O2Te", "space_group": "I4/mmm", "lattice_lengths_A": [4.113, 4.113, 13.07], "face": "(103)", "cells_in_the_ending": 1, "outer_planes_before_relaxing": "O, La₂Te at 0.7 Å, O at 1.5 Å, O at 3.0 Å", "on_the_relaxed_bare_face": "each element's outermost atom lies at a depth of 0.0 Å for O, 0.6 Å for Te and 0.6 Å for La", "note": "The lattice lengths are the unstrained crystal's, and the bare levels the strained film's.", "hse06_gap_eV": 2.62, "r2scan_rvv10_gap_without_spin_orbit_coupling_eV": 2.46, "spin_orbit_coupling_included": true, "bare_ionisation_energy_eV": 4.37, "bare_electron_affinity_eV": 1.76}, "fit": "3 cells of La₂O₂Te(103) on 6 of Rb₂O(111), with [31-1] along [10-1], in 116.8 Å² and 195 atoms; the film is strained by +4.6% and +0.7% in the plane and −2.0% along its normal", "values": {"valence_offset_eV": -0.31, "conduction_offset_eV": -0.44, "work_of_separation_J_per_m2": 0.49, "shortest_distance_across_A": 2.1, "interface_dipole_eV": 1.7, "alignment": "staggered (type II), with the lower conduction edge in La₂O₂Te and the higher valence edge in Rb₂O"}, "standard_errors": {}, "definitions": {"valence_offset_eV": "The film's valence edge less the substrate's.", "conduction_offset_eV": "The film's conduction edge less the substrate's.", "work_of_separation_J_per_m2": "The energy to part the interface into two relaxed slabs, with the film still strained.", "shortest_distance_across_A": "The shortest distance between an atom of the substrate and one of the film.", "interface_dipole_eV": "How far joining raises the film's levels against the substrate's, from where a common vacuum level puts them."}, "search": ["the learned potential PET-MAD, with D3's dispersion, relaxed 32 placings, and has a work of separation of 0.54 J/m² for this one", "Rb₂O ends, before relaxing and in one cell of its face, in Rb, O at 1.0 Å, Rb at 1.9 Å", "La₂O₂Te ends, before relaxing and in one cell of its face, in O, La₂Te at 0.7 Å, O at 1.5 Å, O at 3.0 Å"], "other_endings": [], "bonding": "shortest distance across 2.10 Å (La–O, the film's atom first); contacts within 1.17 times their covalent radii and 0.7 Å of both atoms' shortest: La–O 0.9 per nm² at 2.10 Å, O–Rb 1.7 per nm² at 2.88–3.23 Å, Te–Rb 4.3 per nm² at 3.47–4.17 Å, La–Rb 3.4 per nm² at 3.73–4.06 Å", "structure": {"cell_A": [[-9.483, 0.0, 0.0], [2.371, -12.319, 0.0], [0.0, 0.0, 53.76]], "symbols": "Rb O Rb Rb O Rb Rb O Rb Rb O Rb Rb O Rb Rb O Rb Rb O Rb Rb O Rb Rb O Rb Rb O Rb Rb O Rb Rb O Rb Rb O Rb Rb O Rb Rb O Rb Rb O Rb Rb O Rb Rb O Rb Rb O Rb Rb O Rb Rb O Rb Rb O Rb Rb O Rb Rb O Rb Rb O Rb Rb O Rb Rb O Rb Rb O Rb Rb O Rb Rb O Rb O La Te La O O La Te La O O La Te La O O La Te La O O La Te La O O La Te La O O La Te La O O La Te La O O La Te La O O La Te La O O La Te La O O La Te La O O La Te La O O La Te La O O La Te La O O La Te La O O La Te La O O La Te La O O La Te La O O La Te La O O La Te La O", "substrate_atoms": 90, "positions_from_the_learned_potential_A": [[-2.37, -6.85, 7.17], [-4.75, -5.48, 8.34], [-4.74, -8.21, 9.28], [-4.74, -5.48, 11.25], [-4.74, -8.21, 12.23], [-2.37, -6.84, 13.2], [-4.74, -8.21, 15.14], [-2.37, -6.84, 16.1], [-4.74, -5.48, 17.07], [-2.37, -6.84, 19.01], [-4.74, -5.48, 19.97], [-4.69, -8.34, 20.98], [-4.73, -5.37, 22.91], [-3.68, -8.74, 25.99], [-1.98, -6.57, 25.15], [-4.74, -2.74, 7.17], [-7.12, -1.37, 8.34], [-7.11, -4.11, 9.28], [-7.11, -1.37, 11.25], [-7.11, -4.11, 12.23], [-4.74, -2.74, 13.2], [-7.11, -4.11, 15.14], [-4.74, -2.74, 16.1], [-7.11, -1.37, 17.07], [-4.74, -2.74, 19.01], [-7.11, -1.37, 19.97], [-7.09, -4.11, 20.9], [-7.14, -1.5, 22.96], [-7.03, -4.13, 23.75], [-4.71, -2.83, 25.06], [-7.11, -6.85, 7.17], [-0.01, -5.48, 8.34], [0.0, -8.21, 9.28], [0.0, -5.48, 11.25], [0.0, -8.21, 12.23], [-7.11, -6.84, 13.2], [0.0, -8.21, 15.14], [-7.11, -6.84, 16.1], [0.0, -5.48, 17.07], [-7.11, -6.84, 19.01], [0.0, -5.48, 19.97], [-0.04, -8.27, 21.08], [0.01, -5.35, 22.76], [0.16, -7.88, 23.82], [-7.49, -6.32, 25.25], [0.01, -2.74, 7.17], [-2.38, -1.37, 8.34], [-2.37, -4.11, 9.28], [-2.37, -1.37, 11.25], [-2.37, -4.11, 12.23], [0.0, -2.74, 13.2], [-2.37, -4.11, 15.14], [0.0, -2.74, 16.1], [-2.37, -1.37, 17.07], [0.0, -2.74, 19.01], [-2.37, -1.37, 19.97], [-2.38, -4.12, 20.87], [-2.44, -1.46, 22.79], [-2.46, -4.06, 23.66], [-0.17, -2.75, 25.08], [0.01, -10.95, 7.17], [-2.38, -9.58, 8.34], [-4.74, -0.0, 9.28], [-2.37, -9.58, 11.25], [-4.74, -0.0, 12.23], [0.0, -10.95, 13.2], [-4.74, -0.0, 15.14], [0.0, -10.95, 16.1], [-2.37, -9.58, 17.07], [0.0, -10.95, 19.01], [-2.37, -9.58, 19.97], [-2.43, -12.15, 21.15], [-1.87, -9.76, 24.2], [-4.78, -0.25, 24.15], [0.1, -12.14, 25.58], [-4.74, -10.95, 7.17], [-7.12, -9.58, 8.34], [-9.48, -0.0, 9.28], [-7.11, -9.58, 11.25], [-9.48, -0.0, 12.23], [-4.74, -10.95, 13.2], [-9.48, -0.0, 15.14], [-4.74, -10.95, 16.1], [-7.11, -9.58, 17.07], [-4.74, -10.95, 19.01], [-7.11, -9.58, 19.97], [-7.1, -12.26, 21.06], [-7.36, -9.67, 23.54], [-0.05, -0.11, 23.94], [-4.76, -11.48, 25.32], [-7.05, -3.41, 46.59], [0.17, -3.85, 45.99], [-3.02, -2.36, 45.98], [-5.85, -5.31, 45.9], [-8.05, -5.74, 45.25], [-0.29, -3.95, 43.75], [-2.6, -4.42, 43.21], [-5.94, -3.07, 43.1], [0.89, -5.85, 42.91], [-2.12, -2.2, 42.33], [-3.13, -4.55, 40.88], [-5.39, -5.03, 40.25], [0.7, -3.69, 40.15], [-2.71, -2.34, 40.06], [-4.96, -2.82, 39.42], [-5.99, -5.2, 37.95], [-8.25, -5.68, 37.32], [-2.16, -4.33, 37.22], [-5.56, -2.99, 37.13], [-7.81, -3.46, 36.49], [0.64, -5.84, 35.02], [-2.41, -2.22, 34.39], [-5.02, -4.98, 34.29], [-8.42, -3.63, 34.2], [-1.19, -4.11, 33.56], [-2.99, -2.36, 32.09], [-5.22, -2.83, 31.56], [-7.81, -5.57, 31.36], [-1.72, -4.25, 31.26], [-4.02, -4.73, 30.7], [-5.78, -2.96, 29.21], [-7.98, -3.41, 28.6], [-1.08, -6.15, 28.47], [-4.56, -4.87, 28.51], [-6.78, -5.28, 27.81], [-5.47, -11.62, 46.59], [1.75, -12.07, 45.99], [-1.44, -10.57, 45.98], [-6.64, -1.21, 45.9], [-8.84, -1.63, 45.25], [1.29, -12.16, 43.75], [-3.39, -0.31, 43.21], [-4.36, -11.28, 43.1], [0.1, -1.74, 42.91], [-0.54, -10.41, 42.33], [-3.92, -0.44, 40.88], [-6.18, -0.93, 40.25], [2.28, -11.9, 40.15], [-1.13, -10.56, 40.06], [-3.38, -11.03, 39.42], [-6.78, -1.09, 37.95], [-9.04, -1.57, 37.32], [-2.95, -0.23, 37.22], [-3.98, -11.2, 37.13], [-6.23, -11.68, 36.49], [-0.15, -1.73, 35.02], [-0.83, -10.43, 34.39], [-5.81, -0.87, 34.29], [-6.84, -11.85, 34.2], [-1.98, -0.0, 33.56], [-1.39, -10.58, 32.1], [-3.63, -10.95, 31.47], [-8.71, -1.51, 31.31], [-2.55, -0.13, 31.25], [-4.84, -0.61, 30.69], [-4.24, -11.19, 29.12], [-6.45, -11.59, 28.65], [-2.2, -2.22, 28.27], [-5.37, -0.73, 28.48], [-7.59, -1.22, 27.76], [-6.26, -7.51, 46.59], [0.96, -7.96, 45.99], [-2.23, -6.46, 45.98], [-5.06, -9.42, 45.9], [-7.26, -9.84, 45.25], [0.5, -8.06, 43.75], [-1.81, -8.53, 43.21], [-5.15, -7.17, 43.1], [1.68, -9.96, 42.91], [-1.33, -6.31, 42.33], [-2.34, -8.66, 40.88], [-4.6, -9.14, 40.25], [1.49, -7.8, 40.15], [-1.92, -6.45, 40.06], [-4.17, -6.93, 39.42], [-5.2, -9.3, 37.95], [-7.46, -9.78, 37.32], [-1.37, -8.44, 37.22], [-4.77, -7.1, 37.13], [-7.02, -7.57, 36.49], [1.43, -9.95, 35.02], [-1.62, -6.32, 34.39], [-4.23, -9.09, 34.29], [-7.63, -7.74, 34.2], [-0.4, -8.22, 33.56], [-2.17, -6.45, 32.1], [-4.4, -6.99, 31.52], [-7.06, -9.7, 31.37], [-0.95, -8.35, 31.24], [-3.18, -8.8, 30.72], [-5.01, -7.06, 29.17], [-7.21, -7.57, 28.68], [-0.51, -10.38, 28.48], [-3.73, -8.9, 28.08], [-6.23, -9.47, 27.87]], "relaxed_positions_A": [[-2.37, -6.85, 7.17], [-4.75, -5.48, 8.34], [-4.74, -8.21, 9.28], [-4.74, -5.48, 11.25], [-4.74, -8.21, 12.23], [-2.37, -6.84, 13.2], [-4.74, -8.21, 15.14], [-2.37, -6.84, 16.1], [-4.74, -5.48, 17.07], [-2.37, -6.84, 19.01], [-4.74, -5.48, 19.97], [-4.7, -8.32, 20.92], [-4.73, -5.42, 22.87], [-3.68, -8.68, 25.99], [-1.96, -6.53, 25.12], [-4.74, -2.74, 7.17], [-7.12, -1.37, 8.34], [-7.11, -4.11, 9.28], [-7.11, -1.37, 11.25], [-7.11, -4.11, 12.23], [-4.74, -2.74, 13.2], [-7.11, -4.11, 15.14], [-4.74, -2.74, 16.1], [-7.11, -1.37, 17.07], [-4.74, -2.74, 19.01], [-7.11, -1.37, 19.97], [-7.09, -4.11, 20.87], [-7.12, -1.49, 22.92], [-7.04, -4.13, 23.72], [-4.71, -2.84, 25.01], [-7.11, -6.85, 7.17], [-0.01, -5.48, 8.34], [0.0, -8.21, 9.28], [0.0, -5.48, 11.25], [0.0, -8.21, 12.23], [-7.11, -6.84, 13.2], [0.0, -8.21, 15.14], [-7.11, -6.84, 16.1], [0.0, -5.48, 17.07], [-7.11, -6.84, 19.01], [0.0, -5.48, 19.97], [-0.04, -8.26, 21.03], [-0.01, -5.34, 22.72], [0.15, -7.89, 23.76], [-7.51, -6.32, 25.2], [0.01, -2.74, 7.17], [-2.38, -1.37, 8.34], [-2.37, -4.11, 9.28], [-2.37, -1.37, 11.25], [-2.37, -4.11, 12.23], [0.0, -2.74, 13.2], [-2.37, -4.11, 15.14], [0.0, -2.74, 16.1], [-2.37, -1.37, 17.07], [0.0, -2.74, 19.01], [-2.37, -1.37, 19.97], [-2.39, -4.12, 20.84], [-2.43, -1.45, 22.76], [-2.49, -4.08, 23.65], [-0.14, -2.74, 25.02], [0.01, -10.95, 7.17], [-2.38, -9.58, 8.34], [-4.74, -0.0, 9.28], [-2.37, -9.58, 11.25], [-4.74, 0.0, 12.23], [0.0, -10.95, 13.2], [-4.74, 0.0, 15.14], [0.0, -10.95, 16.1], [-2.37, -9.58, 17.07], [0.0, -10.95, 19.01], [-2.37, -9.58, 19.97], [-2.42, -12.15, 21.11], [-1.89, -9.73, 24.13], [-4.76, -0.22, 24.17], [0.1, -12.12, 25.54], [-4.74, -10.95, 7.17], [-7.12, -9.58, 8.34], [-9.48, -0.0, 9.28], [-7.11, -9.58, 11.25], [-9.48, 0.0, 12.23], [-4.74, -10.95, 13.2], [-9.48, 0.0, 15.14], [-4.74, -10.95, 16.1], [-7.11, -9.58, 17.07], [-4.74, -10.95, 19.01], [-7.11, -9.58, 19.97], [-7.09, -12.27, 21.01], [-7.36, -9.66, 23.42], [-0.03, -0.11, 23.9], [-4.78, -11.48, 25.28], [-6.97, -3.4, 46.59], [0.25, -3.85, 45.98], [-2.94, -2.35, 45.98], [-5.77, -5.31, 45.9], [-7.97, -5.73, 45.25], [-0.22, -3.94, 43.74], [-2.52, -4.41, 43.2], [-5.86, -3.06, 43.1], [0.97, -5.84, 42.9], [-2.05, -2.19, 42.32], [-3.05, -4.54, 40.88], [-5.31, -5.03, 40.24], [0.77, -3.68, 40.14], [-2.63, -2.34, 40.05], [-4.88, -2.81, 39.42], [-5.91, -5.19, 37.95], [-8.17, -5.67, 37.31], [-2.08, -4.33, 37.21], [-5.48, -2.98, 37.12], [-7.73, -3.46, 36.49], [0.72, -5.83, 35.02], [-2.33, -2.21, 34.38], [-4.94, -4.97, 34.28], [-8.34, -3.63, 34.19], [-1.11, -4.1, 33.56], [-2.95, -2.36, 32.09], [-5.19, -2.83, 31.53], [-7.74, -5.56, 31.37], [-1.7, -4.25, 31.24], [-3.99, -4.73, 30.67], [-5.78, -2.97, 29.17], [-7.97, -3.42, 28.57], [-1.07, -6.18, 28.48], [-4.55, -4.88, 28.46], [-6.78, -5.29, 27.79], [-5.39, -11.61, 46.59], [1.83, -12.06, 45.98], [-1.36, -10.56, 45.98], [-6.56, -1.2, 45.9], [-8.76, -1.62, 45.25], [1.37, -12.16, 43.74], [-3.31, -0.31, 43.2], [-4.28, -11.27, 43.1], [0.18, -1.74, 42.9], [-0.46, -10.41, 42.32], [-3.84, -0.44, 40.88], [-6.1, -0.92, 40.24], [2.36, -11.9, 40.14], [-1.05, -10.55, 40.05], [-3.3, -11.03, 39.42], [-6.7, -1.08, 37.95], [-8.96, -1.57, 37.31], [-2.87, -0.22, 37.21], [-3.9, -11.2, 37.12], [-6.15, -11.67, 36.49], [-0.07, -1.73, 35.02], [-0.75, -10.42, 34.38], [-5.73, -0.87, 34.28], [-6.76, -11.84, 34.19], [-1.9, 0.0, 33.56], [-1.35, -10.59, 32.1], [-3.6, -10.96, 31.44], [-8.66, -1.51, 31.3], [-2.53, -0.14, 31.24], [-4.82, -0.62, 30.66], [-4.22, -11.2, 29.09], [-6.45, -11.59, 28.62], [-2.18, -2.23, 28.27], [-5.36, -0.74, 28.42], [-7.6, -1.23, 27.73], [-6.18, -7.51, 46.59], [1.04, -7.95, 45.98], [-2.15, -6.46, 45.98], [-4.98, -9.41, 45.9], [-7.18, -9.84, 45.25], [0.57, -8.05, 43.74], [-1.73, -8.52, 43.2], [-5.07, -7.17, 43.1], [1.76, -9.95, 42.9], [-1.26, -6.3, 42.32], [-2.26, -8.65, 40.88], [-4.52, -9.13, 40.24], [1.56, -7.79, 40.14], [-1.84, -6.44, 40.05], [-4.09, -6.92, 39.42], [-5.12, -9.3, 37.95], [-7.38, -9.78, 37.31], [-1.29, -8.43, 37.21], [-4.69, -7.09, 37.12], [-6.94, -7.56, 36.49], [1.51, -9.94, 35.02], [-1.54, -6.32, 34.38], [-4.15, -9.08, 34.28], [-7.55, -7.73, 34.19], [-0.32, -8.21, 33.56], [-2.13, -6.44, 32.1], [-4.37, -6.98, 31.5], [-7.0, -9.7, 31.37], [-0.93, -8.36, 31.23], [-3.16, -8.8, 30.72], [-5.0, -7.06, 29.16], [-7.2, -7.57, 28.66], [-0.48, -10.39, 28.5], [-3.73, -8.91, 28.07], [-6.21, -9.47, 27.85]], "largest_force_eV_per_A": 0.057}, "notes_on_the_results": {"warnings": ["Alone, the slab of Rb₂O has states deep in its gap, as a face that isn't fully reconstructed does. Its bare levels, the dipole and the work may therefore be far from a real surface's, and so may the line-up where the crystals hardly bond.", "The joined cell has rearranged, moving an atom of O in Rb₂O by 2.4 Å, and another search could end elsewhere.", "The crystals have begun to react or mix, and the values include that. These atoms have lost at least half of their shortest bonds to their own crystal, and are bonded to the other: 1 O of Rb₂O (from Rb to La)."]}, "run_times": ["structure search with the learned potential PET-MAD and D3 (195 atoms): 217 s on 16 vCPUs (AMD EPYC).", "r²SCAN+rVV10 potentials and edges of a bulk crystal in our DFT code, 2 runs (3 to 5 atoms): 6 to 9 s each on 16 vCPUs (AMD EPYC, Intel Xeon).", "HSE06 band edges of a bulk crystal in our DFT code, 2 runs (3 to 5 atoms): 5 to 17 s each on 16 vCPUs (AMD EPYC, Intel Xeon).", "r²SCAN+rVV10 relaxation of a slab in our DFT code, 3 runs (90 to 195 atoms): 72 to 2,220 s each on 16 vCPUs (AMD EPYC, Intel Xeon).", "r²SCAN+rVV10 single point of a slab in our DFT code, 3 runs (90 to 195 atoms): 30 to 633 s each on 16 vCPUs (Intel Xeon)."]}